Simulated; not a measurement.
{"formula": "Ba2SrB6O12", "space_group": "R-3c", "property": "dielectric response", "method": {"name": "r²SCAN perturbation theory, at 0 K", "program": "dft", "known_error": "In our tests against measurements, in r²SCAN, electronic permittivities of main-group and closed-shell compounds were typically 4% too high (65 crystals), and static ones under 20 were 4% off (85, mostly measured at room temperature)."}, "notes": ["The indices and the reflectance, at normal incidence, hold well below the gap and above the vibrations, and the polarisability is by Clausius and Mossotti's relation. A single permittivity is a mean over directions, and the single index and the reflectance follow from the mean electronic permittivity. The principal indices are listed lowest first, and the birefringence is their spread.", "Tensors have x along a and y in the plane of a and b, and a Born tensor is that of the atom at its site's listed position, with a row for each direction of the field. An element's sites are numbered in the structure's order.", "The listed frequencies are harmonic, at Γ and transverse, with each degenerate set given once. Stability away from Γ wasn't calculated.", "The remaining notes are on the crystal's structure and ground state.", "The gap in r²SCAN is typically 20 to 30% too narrow, by our tests."], "structure": {"cell": {"a": 7.206, "c": 37.129}, "sites": [["Ba", "12c", 0, 0, 0.148], ["Sr", "6a", 0, 0, 0.25], ["B", "36f", 0.0398, 0.2146, 0.4599], ["O", "36f", 0.0063, 0.2612, 0.7954], ["O", "36f", 0.0381, 0.2077, 0.5412]], "relaxed_in": "r²SCAN", "starting_structure": "a guess, made by putting other elements into another crystal's structure, and relaxing or resizing it with learned potentials"}, "values": {"static_permittivity": 6.87, "electronic_permittivity": 2.67, "ionic_permittivity": 4.2, "refractive_index": 1.63, "principal_refractive_indices": [1.551, 1.673, 1.673], "birefringence": 0.122, "reflectance_below_the_gap": 0.058, "electronic_polarisability_Å3_per_formula_unit": 23.7, "static_permittivity_tensor": [[7.42, 0, 0], [0, 7.42, 0], [0, 0, 5.77]], "electronic_permittivity_tensor": [[2.8, 0, 0], [0, 2.8, 0], [0, 0, 2.41]], "born_charges_e": [{"site": "Ba", "mean": 2.64, "tensor": [[2.83, 0.01, 0], [-0.01, 2.83, 0], [0, 0, 2.26]]}, {"site": "Sr", "mean": 2.49, "tensor": [[2.31, 0, 0], [0, 2.31, 0], [0, 0, 2.87]]}, {"site": "B", "mean": 2.04, "tensor": [[2.39, -0.31, -0.01], [-0.32, 2.96, 0.05], [0, 0.01, 0.77]]}, {"site": "O1", "mean": -1.77, "tensor": [[-2.35, 0.26, -0.08], [0.23, -1.63, -0.06], [-0.01, -0.13, -1.32]]}, {"site": "O2", "mean": -1.57, "tensor": [[-2.45, -0.47, 0.02], [-0.46, -1.58, 0.03], [0.02, 0.02, -0.68]]}], "infrared_active_frequencies_cm-1": [37, 101, 106, 116, 130, 139, 160, 162, 197, 209, 229, 250, 400, 402, 484, 486, 610, 637, 702, 708, 710, 776, 965, 966, 1118, 1250, 1262, 1409, 1412, 1507], "permittivity_that_each_adds": [0.0, 0.13, 0.57, 0.63, 0.0, 0.54, 0.01, 1.05, 0.01, 0.07, 0.1, 0.39, 0.04, 0.1, 0.0, 0.0, 0.0, 0.0, 0.0, 0.09, 0.0, 0.0, 0.01, 0.0, 0.0, 0.23, 0.02, 0.15, 0.05, 0.0], "other_optical_frequencies_cm-1": [54, 74, 80, 88, 94, 100, 112, 115, 121, 127, 137, 138, 146, 162, 164, 175, 218, 221, 244, 306, 306, 308, 403, 405, 481, 483, 604, 608, 612, 632, 637, 642, 681, 691, 741, 754, 761, 776, 777, 778, 970, 971, 1117, 1117, 1118, 1228, 1239, 1420, 1424, 1520, 1528, 1536], "highest_polar_longitudinal_frequency_cm-1": 1516}, "ground_state": {"method": "r²SCAN", "program": "dft", "energy_above_hull_meV_per_atom": 2, "magnetic_order": "none"}, "notes_on_the_results": {"notes": ["Of the 4.20 that the ions add to the mean permittivity, 1.05 comes from the vibration at 162 cm⁻¹ (kinetic energy 61% O and 26% Sr), 0.63 from that at 116 cm⁻¹ (77% O and 14% Ba) and 0.57 from that at 106 cm⁻¹ (50% O, 32% Ba and 16% B). The lowest vibration that adds 0.1 or more is at 101 cm⁻¹ (43% Sr, 30% Ba and 22% O), and adds 0.13. The polar vibrations' mean frequency, weighted by what each adds and taken over inverse squares, is 149 cm⁻¹.", "The lowest optical vibration's kinetic energy is 59% Ba and 31% O, and the highest one's 75% B and 25% O.", "The structure's symmetry forbids piezoelectricity."]}, "run_times": {"this_property": ["r²SCAN DFPT Γ-point phonons, permittivity and Born charges with their ground state (42 atoms, 25 k-points, further k-points of its own for the field's response): 81 s on 16 vCPUs (AMD EPYC)."]}}